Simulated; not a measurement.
{"formula": "Mn2ZnIn", "space_group": "P4/mmm", "property": "plasma frequency and Fermi velocity", "method": {"name": "r²SCAN", "program": "The DFT code and BoltzTraP2 26.3.1", "known_error": "In our tests on 28 metals, its plasma frequencies missed the measured ones by 13% in the median and were mostly too high, most of all in the magnets Fe and FeSn, at 1.7 and 2.6 times the measured."}, "notes": ["BoltzTraP2 interpolated the bands from 511 irreducible k-points. The sums over the Fermi surface are at 300 K, without spin–orbit coupling. The plasma frequency is Drude's, unscreened. All electrons are taken to have one mean free path λ, which isn't calculated. Correlations that make electrons heavier are left out.", "These are the figures of the magnetic order that is given, and can change much with that order.", "The remaining notes are on the crystal's structure and ground state.", "A non-collinear magnetic order, of which none was calculated, may be lower.", "r²SCAN can give a metal moments that are too large, or that the real one lacks, and can choose the wrong order.", "r²SCAN's large moments on Mn made several metals' volumes over 5% too large in our tests."], "structure": {"cell": {"a": 4.115, "c": 3.874}, "sites": [["Mn", "2e", 0, 0.5, 0.5], ["Zn", "1a", 0, 0, 0], ["In", "1c", 0.5, 0.5, 0]], "relaxed_in": "r²SCAN", "starting_structure": "a guess, made by putting other elements into a known structure and scaling its cell"}, "values": {"plasma_frequency_eV": 2.68, "rms_fermi_velocity_1e5_m_per_s": 3.33, "resistivity_times_mean_free_path_1e-16_ohm_m2": 25.2, "lowest_plasma_frequency_eV": 2.24, "highest_plasma_frequency_eV": 3.4, "resistivity_times_mean_free_path_along_best_axis_1e-16_ohm_m2": 15.5, "resistivity_times_mean_free_path_along_worst_axis_1e-16_ohm_m2": 36.8}, "ground_state": {"method": "r²SCAN", "program": "dft", "energy_above_hull_meV_per_atom": 31, "magnetic_order": "antiferromagnetic"}, "notes_on_the_results": {"notes": ["The plasma frequency is 2.24 eV in the ab plane and 3.40 along c, with a root mean square of 2.68. On their own k-mesh, these sums have 0.41 states per eV and atom at the Fermi level.", "The resistivity times λ is 36.8 × 10⁻¹⁶ Ω m² in the ab plane and 15.5 along c, with a harmonic mean of 25.2."]}, "run_times": {"this_property": ["r²SCAN single point with band energies, 7 runs (16 atoms, 768 k-points, spin-polarised): from 33 s (bands at 36 k-points) to 1.7 min (bands at 511 k-points) on 16 vCPUs (AMD EPYC), summing to 8.2 min.", "BoltzTraP2, band interpolation and Boltzmann transport, 4 runs (16 atoms): from 4 s (10 bands, 36 irreducible k-points) to 8 s (14 bands, 511 irreducible k-points) on 4 vCPUs (Intel Xeon), summing to 23 s.", "Together these used 2.2 vCPU-hours."]}}